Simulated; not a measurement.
{"formula": "AgAu2F12", "space_group": "P-1", "property": "magnetic ground state among collinear orders", "method": {"name": "r²SCAN+rVV10", "program": "dft", "known_error": "On insulators without a U in our tests, it told rightly whether a magnet has a net moment or is an antiferromagnet in 124 of 135, missed measured ordered moments by 0.4 μB on average, and gave an order to 9 of 22 that really have none. Its competing phases and elements may have used one too. Put on one zero, their energies agreed within 0.13 meV per atom in nine of ten, but about one magnetic run in fifty ended in another state."}, "notes": ["The moments are spins alone, and a site's is that within a sphere whose radius is about 0.4 of its atom's shortest bond.", "A label such as F3 counts that element's sites, in the structure's order.", "The values with spin–orbit coupling rest on a further run, with no atom moved and the spins started along c. All the others leave it out.", "Without a U, the gap in r²SCAN+rVV10 of a compound with moments on an open d shell can be several times too narrow."], "caution": "Some of these results are doubtful; see the notes after them.", "structure": {"cell": {"a": 5.028, "b": 5.385, "c": 8.363, "alpha": 75.94, "beta": 90.12, "gamma": 68.28}, "sites": [["Ag", "1a", 0, 0, 0], ["Au", "2i", 0.2489, 0.5201, 0.742], ["F", "2i", 0.1484, 0.2532, 0.2817], ["F", "2i", 0.1872, 0.2826, 0.6279], ["F", "2i", 0.2078, 0.2806, 0.9515], ["F", "2i", 0.2981, 0.7523, 0.5477], ["F", "2i", 0.317, 0.755, 0.8698], ["F", "2i", 0.3465, 0.7084, 0.2247]], "relaxed_in": "r²SCAN+rVV10", "starting_structure": "a guess, made by putting other elements into another crystal's structure, and relaxing or resizing it with learned potentials"}, "values": {"magnetic_order": "antiferromagnetic", "kind_of_order_is_decided_in_this_method": false, "net_moment_μB_per_formula_unit": 0.0, "site_moments_μB": {"Ag": [0.56, -0.56], "F3": [0.08, -0.08], "F5": [0.08, -0.08]}, "with_spin_orbit": {"sizes_of_spin_moments_μB": {"Ag": 0.56}}, "without_it_on_the_same_k_points": {"sizes_of_spin_moments_μB": {"Ag": 0.57}}, "list_of_orders": [{"order": "the ground state's order (spins opposed in all of the Ag–Ag pairs at 5.03 Å, none at 5.38 Å and none at 8.36 Å)", "energy_meV_per_magnetic_atom": -0.4}, {"order": "spins opposed in all of the Ag–Ag pairs at 5.03 Å, none at 5.38 Å and all at 8.36 Å", "energy_meV_per_magnetic_atom": -0.4}, {"order": "parallel spins", "energy_meV_per_magnetic_atom": 0}, {"order": "spins opposed in none of the Ag–Ag pairs at 5.03 Å, none at 5.38 Å and all at 8.36 Å", "energy_meV_per_magnetic_atom": 0.1}]}, "ground_state": {"method": "r²SCAN+rVV10", "program": "dft", "energy_above_hull_meV_per_atom": 0}, "notes_on_the_results": {"notes": ["By their coarse meshes of k-points, the list's energies can be several meV off.", "The lowest orders that were compared lie within 1 meV per magnetic atom of each other, so in this method the crystal would order only below about 10 K, if at all, unless other pairs of spins couple more strongly.", "The magnetic order is undecided, since the lowest states are too close to rank with confidence. One of them has a net moment of 1.0 μB per formula unit, and the values are for another. Spins are opposed in all of the Ag–Ag pairs at 5.03 Å and in none at 5.38 Å. The spins form alternating (100) layers, 4.6 Å apart.", "This is the lowest state found from nine collinear starts. The list's distances and energies, per Ag, are from rougher runs with fewer k-points, on the structure relaxed from parallel spins. With the full k-points, and relaxed only where that promised a gain, this state lies 0.4 meV per Ag below parallel spins. Relaxing this order promised next to no gain, so its structure is the one to which the parallel start relaxed. The gap depends on the order: in r²SCAN+rVV10 and on the same k-points, another state, with a net moment of 1.0 μB per formula unit, has a gap that is 0.06 eV narrower. The list leaves out further states, from +0.2 up."]}}